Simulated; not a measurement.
{"series": "Adsorption of SiCl4 on bare TiO₂ and SrTiO₃, beyond DFT", "what_changes": "the form and face", "about": "These values are gathered from the members' own records, and the series may have further members that aren't given here. A pair of members is compared in the methods that have both. The methods disagree on it if two put it in opposite orders, each by more than any stated margin, and it's otherwise too close to tell if one is within that margin. Signs are counted likewise. A percentage is null where the mean size is within the margin. Agreement between methods doesn't show that they're right.", "quantities": [{"quantity": "adsorption energy, in eV", "methods_and_checks": ["Plane-wave PAW DFT, with one adsorbate in a periodic slab's cell. A learned potential proposed the poses, r²SCAN+rVV10 relaxed the best, and the other functionals took its lowest structure, which they relaxed again on metals and left as it was elsewhere, so another form may be lower in them. Each value is for the lowest structure found in which the adsorbate stays whole, counted from the clean slab and the free adsorbate, and is negative for binding. A member that reacted in every start, or in effect in its lowest structure, is missing. Reactions weren't searched for and no barrier was calculated, so a member with no remark on a lower product may be only metastable too. Members can also differ in their cell, as each one's coverage shows, and unlike surfaces in their slab's thickness and in how fully they're ended. The methods beyond DFT are single points on r²SCAN+rVV10's structures. The RPA takes the whole slab and PBEsol's orbitals, and rSE adds renormalised single excitations. A CCSD(T)-corrected value is RPA+rSE's on the slab, or failing that r²SCAN+rVV10's, plus CCSD(T)'s difference from it on a capped cluster."], "members": [{"member": "bare rutile TiO₂(110)", "note": "0.9 per nm²; Cl bonded to the surface's Ti at 2.95 Å; the search also met a lower product of a reaction, at -2.05 eV in r²SCAN+rVV10; in r²SCAN+rVV10 its class is unchecked against measurements; in RPA+rSE its class is unchecked against measurements", "RPA+rSE": -0.79, "RPA": -0.58, "r²SCAN+rVV10": -0.73, "rev-vdW-DF2": -0.58, "RPBE-D3": -0.57, "HSE06-D3": -0.93, "ωB97M-V": -0.79}, {"member": "bare anatase TiO₂(101)", "note": "0.9 per nm²; Cl partly bonded to the surface's Ti at 3.03 Å; the search also met a lower product of a reaction, at -1.64 eV in r²SCAN+rVV10; in r²SCAN+rVV10 its class is unchecked against measurements; in RPA+rSE its class is unchecked against measurements", "RPA+rSE": -0.73, "RPA": -0.51, "r²SCAN+rVV10": -0.66, "rev-vdW-DF2": -0.51, "RPBE-D3": -0.52, "HSE06-D3": -0.81, "ωB97M-V": -0.71}], "agreement": {"margin": 0.05, "all methods": {"on_each_member's_sign": {"agree": 2, "disagree": 0}, "on_each_pair's_order": {"agree": 0, "disagree": 0, "too_close_to_tell": 1}}, "RPA against RPA+rSE": {"on_each_member's_sign": {"agree": 2, "disagree": 0}, "on_each_pair's_order": {"agree": 1, "disagree": 0}, "mean_difference": 0.215, "mean_absolute_difference_as_percent_of_the_mean_size": 28.3, "mean_absolute_difference_in_changes_between_members_as_percent_of_their_mean_size": 16.7}, "r²SCAN+rVV10 against RPA+rSE": {"on_each_member's_sign": {"agree": 2, "disagree": 0}, "on_each_pair's_order": {"agree": 1, "disagree": 0}, "mean_difference": 0.065, "mean_absolute_difference_as_percent_of_the_mean_size": 8.6, "mean_absolute_difference_in_changes_between_members_as_percent_of_their_mean_size": 16.7}, "rev-vdW-DF2 against RPA+rSE": {"on_each_member's_sign": {"agree": 2, "disagree": 0}, "on_each_pair's_order": {"agree": 1, "disagree": 0}, "mean_difference": 0.215, "mean_absolute_difference_as_percent_of_the_mean_size": 28.3, "mean_absolute_difference_in_changes_between_members_as_percent_of_their_mean_size": 16.7}, "RPBE-D3 against RPA+rSE": {"on_each_member's_sign": {"agree": 2, "disagree": 0}, "on_each_pair's_order": {"agree": 0, "disagree": 0, "too_close_to_tell": 1}, "mean_difference": 0.215, "mean_absolute_difference_as_percent_of_the_mean_size": 28.3, "mean_absolute_difference_in_changes_between_members_as_percent_of_their_mean_size": 16.7}, "HSE06-D3 against RPA+rSE": {"on_each_member's_sign": {"agree": 2, "disagree": 0}, "on_each_pair's_order": {"agree": 1, "disagree": 0}, "mean_difference": -0.11, "mean_absolute_difference_as_percent_of_the_mean_size": 14.5, "mean_absolute_difference_in_changes_between_members_as_percent_of_their_mean_size": 100.0}, "ωB97M-V against RPA+rSE": {"on_each_member's_sign": {"agree": 2, "disagree": 0}, "on_each_pair's_order": {"agree": 1, "disagree": 0}, "mean_difference": 0.01, "mean_absolute_difference_as_percent_of_the_mean_size": 1.3, "mean_absolute_difference_in_changes_between_members_as_percent_of_their_mean_size": 33.3}}}]}